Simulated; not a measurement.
{"formula": "YMnRuC2", "space_group": "I-4m2", "property": "plasma frequency and Fermi velocity", "method": {"name": "r²SCAN", "program": "The DFT code and BoltzTraP2 26.3.1", "known_error": "In our tests on 28 metals, its plasma frequencies missed the measured ones by 13% in the median and were mostly too high, most of all in the magnets Fe and FeSn, at 1.7 and 2.6 times the measured."}, "notes": ["BoltzTraP2 interpolated the bands from 278 irreducible k-points. The sums over the Fermi surface are at 300 K, without spin–orbit coupling. The plasma frequency is Drude's, unscreened. All electrons are taken to have one mean free path λ, which isn't calculated. Correlations that make electrons heavier are left out.", "These are the figures of the magnetic order that is given, and can change much with that order.", "The remaining notes are on the crystal's structure and ground state.", "r²SCAN can give a metal moments that are too large, or that the real one lacks, and can choose the wrong order."], "caution": "The crystal's structure or ground state is in some doubt; see the notes after the results.", "structure": {"cell": {"a": 3.529, "c": 10.253}, "sites": [["Y", "2a", 0, 0, 0], ["Mn", "2c", 0, 0.5, 0.25], ["Ru", "2d", 0, 0.5, 0.75], ["C", "4e", 0, 0, 0.3559]], "relaxed_in": "r²SCAN", "starting_structure": "a guess, made by putting other elements into a known structure and scaling its cell"}, "values": {"plasma_frequency_eV": 3.92, "rms_fermi_velocity_1e5_m_per_s": 4.24, "resistivity_times_mean_free_path_1e-16_ohm_m2": 15.1, "lowest_plasma_frequency_eV": 2.96, "highest_plasma_frequency_eV": 4.32, "resistivity_times_mean_free_path_along_best_axis_1e-16_ohm_m2": 12.9, "resistivity_times_mean_free_path_along_worst_axis_1e-16_ohm_m2": 23.4, "spin_polarisation_of_current_percent": 9}, "ground_state": {"method": "r²SCAN", "program": "dft", "energy_above_hull_meV_per_atom": 256, "magnetic_order": "ferromagnetic", "kind_of_order_is_decided_in_this_method": false}, "notes_on_the_results": {"notes": ["The plasma frequency is 4.32 eV in the ab plane and 2.96 along c, with a root mean square of 3.92.", "The resistivity times λ is 12.9 × 10⁻¹⁶ Ω m² in the ab plane and 23.4 along c, with a harmonic mean of 15.1.", "The mean plasma frequency is 2.89 eV for the majority spin and 2.65 eV for the minority spin, which add in squares. In these sums the two spins have 0.19 and 0.23 states per eV and atom, with root-mean-square velocities of 4.61 and 3.90 × 10⁵ m/s. With one relaxation time, the current's spin polarisation is 9%, in favour of the majority spin.", "The remaining notes are on the crystal's structure and ground state.", "The magnetic order is undecided, since the lowest states are too close to rank with confidence."]}, "run_times": {"this_property": ["r²SCAN single point with band energies (5 atoms, 1,568 k-points, bands at 108 k-points, spin-polarised): 25 s on 4 vCPUs (AMD EPYC).", "r²SCAN single point with band energies, 2 runs (5 atoms, 1,568 k-points, spin-polarised): 12 s (bands at 320 k-points) and 13 s (bands at 278 k-points) on 16 vCPUs (AMD EPYC).", "BoltzTraP2, band interpolation and Boltzmann transport, 2 runs (5 atoms, 8 bands): 11 s (108 irreducible k-points) and 11 s (278 irreducible k-points) on 4 vCPUs (AMD EPYC).", "Together these used 9.8 vCPU-minutes."]}}